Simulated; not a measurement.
{"formula": "FrAcO2", "space_group": "P6_3/mmc", "property": "orbital make-up of the electronic states", "method": {"name": "r²SCAN, with Löwdin's projections of the states", "program": "our DFT code", "known_error": "In our tests on 61 crystals, our DFT code and VASP agreed within 0.05 eV on a centre and 1 point on a share nine times in ten, but another choice of orbitals often changes a share by 10 to 60% of itself, and typically moves a centre by 0.1 eV, or by 0.3 for an early metal's d and 0.7 for a metal's p."}, "notes": ["Our DFT code projects the states on free atoms' orbitals, made orthogonal by Löwdin's method, and our own script averages over energy, so counts and shares are approximate.", "A shell's centre is the mean energy of the middle 80% of its filled states, over all its element's atoms, and its marks are the means around their 10% and 90% points. Its count includes its share of the bonds, so a formally empty shell has one too.", "What a shell has below the lowest energy that is counted, as in the 2s bands of N, O and F, is left out, so its count can be short.", "Energies are from the valence-band top, and states are counted down to −12 eV. A shell may have gaps between its marks, so its centre is a mean and needn't be a level. Weight in a distant band can pull a mark far out, and the centre too.", "The shares of the highest filled and the lowest empty state are means over any states that are degenerate with them. Those within 0.3 eV can differ, since a flatter band nearby can outweigh that state.", "The d shell of Ac is wide enough to take in part of the neighbours' states, so its weight in the filled states can be too high.", "The f shell of Ac is empty in the free atom, so its count is mixed in from other states, and its weight in the filled states depends much on the projection.", "The values leave out spin–orbit coupling.", "The remaining notes are on the crystal's structure and ground state.", "Nearly all the compounds of Fr from which the hull is built are copies of like elements' compounds, so a missing competing phase is likelier than usual.", "The gap in r²SCAN is typically 20 to 30% too narrow, by our tests.", "With spin–orbit coupling a gap in r²SCAN is usually too narrow, so it needn't be nearer the real one than the gap without."], "caution": "Some of these results are doubtful; see the notes after them.", "structure": {"cell": {"a": 3.924, "c": 14.115}, "sites": [["Fr", "2c", "1/3", "2/3", 0.25], ["Ac", "2a", 0, 0, 0], ["O", "4f", "1/3", "2/3", 0.5854]], "relaxed_in": "r²SCAN", "starting_structure": "a guess, made by putting other elements into another crystal's structure, with its cell estimated from like compounds, by learned potentials and a fit to DFT's volumes"}, "values": {"filled_shells": {"Ac 6d": {"electrons_per_atom": 1.2, "centre_eV": -1.34, "lower_mark_eV": -4.5, "upper_mark_eV": -0.4}, "Ac 5f": {"electrons_per_atom": 0.5, "centre_eV": -1.07, "lower_mark_eV": -6.5, "upper_mark_eV": -0.2}, "O 2p": {"electrons_per_atom": 4.9, "centre_eV": -0.88, "lower_mark_eV": -1.7, "upper_mark_eV": -0.2}}, "shares_within_0.3_eV_of_the_valence_band_top_percent": {"O 2p": 85, "Ac 5f": 4, "Ac 6d": 3, "the rest": 8}, "shares_within_0.3_eV_of_the_conduction_band_bottom_percent": {"Ac 6d": 9, "O 2p": 8, "Ac 5f": 1, "the rest": 83}, "shares_of_the_highest_filled_state_percent": {"O 2p": 87, "Ac 5f": 3, "the rest": 9}, "shares_of_the_lowest_empty_state_percent": {"O 2p": 7, "Ac 6d": 3, "the rest": 90}}, "ground_state": {"method": "r²SCAN", "program": "our DFT code", "energy_above_hull_meV_per_atom": 0, "magnetic_order": "none"}, "notes_on_the_results": {"notes": ["The rest of the states lies in shells that aren't named, such as most elements' outer s, or in no orbital, as between the atoms. At the conduction-band bottom it is so large that the named shells are a poor description. Most metals' empty p shells aren't projected on, so their neighbours' counts and shares take in part of that weight."]}, "run_times": {"this_property": ["Our DFT code, r²SCAN single point with density of states (8 atoms, 192 k-points, 1,024-point k-mesh for the density of states): 8 s on 16 vCPUs (AMD EPYC)."]}}